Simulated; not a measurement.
{"material": "P4/nmm LaOF(100) on Imma BaPbO₃(001)", "family": "junctions of semiconductors and insulators", "design": {"substrate": "BaPbO3", "film": "LaOF", "fit": 1}, "method": "One abrupt interface between two stoichiometric slabs in vacuum, at 0 K, with the film strained to the substrate. Indices are on the axes of each space group's standard setting. Each crystal was relaxed beforehand in r²SCAN+rVV10 in VASP. The learned potential PET-MAD ranked its faces and endings, and with D3 chose the arrangement, and but for magnetic metals and some other magnets set the film's thinning and inner displacements and each slab's far face, which DFT holds as they are. r²SCAN+rVV10 in our DFT code (PAW, 480 eV, dipole correction) relaxed up to 6 Å on each side of the interface, and the same atoms of each slab alone, for up to three pairs of endings. The values are those of the pair with the highest work of separation less the cost of its two cuts, which is the potential's less what the bare slabs gain in DFT. Band edges are those of the unstrained bulk crystals in HSE06, plus any spin–orbit shift from r²SCAN in VASP, lined up by the atoms' potentials in each slab's middle, and followed to the interface along any field there.", "check_against_measurements": {"summary": "The valence offsets were compared with published measurements on 103 pairs, whatever face was measured, and the conduction offsets on 40, many of them derived from measured gaps. They were 0.91 and 0.93 eV off (root mean square). Half of the valence offsets were within 0.38 eV, but 19 missed by over 1 eV, and the worst by 3.9 eV. Sorted afterwards, those with a face that is said to be made neutral by a partly filled plane, or with a warning of a field, did no better than predicting no change, and those with a gap of over 6 eV were about 1.2 eV off. The work and the dipole are unchecked. About a fifth of the library was added after this comparison: most of its magnets, ordered alloys and semimetals, every crystal of over 24 atoms, and those with Pr, Nd or a noble gas.", "properties": {"valence offset": {"bar": "missed, with a mean error in a change of 0.92 eV, against a bar of 0.35 and 1.76 for predicting no change", "least_change_taken_as_resolved": "0.95 eV"}, "conduction offset": {"bar": "missed, with a mean error in a change of 0.70 eV, against a bar of 0.35 and 1.42 for predicting no change", "least_change_taken_as_resolved": "0.95 eV"}}}, "known_limit": "Our DFT code often warns that a k-mesh, which is shifted off Γ, lacks the crystal's symmetry. For 107 bulk crystals with that warning, the HSE06 gaps were within 0.1 eV of VASP's. Its effect on the slabs is untested.", "warnings": ["Spin–orbit coupling may close or invert BaPbO₃'s gap, which these edges don't allow for, so they may be out by a few tenths of an eV.", "Nothing tests how far the two crystals would react in time, or whether this interface could be grown. Other faces, endings or oxygen contents can give very different values."], "caution": "Some of these results are doubtful; see the notes after them.", "substrate": {"formula": "BaPbO3", "space_group": "Imma", "lattice_lengths_A": [6.028, 8.507, 6.11], "face": "(001)", "cells_in_the_ending": 1, "outer_planes_before_relaxing": "O₂, O at 1.1 Å, Ba₂Pb₂ at 1.5 Å, O at 1.9 Å (the cut goes through a plane of O₄, and leaves it partly filled, with O₂)", "on_the_relaxed_bare_face": "each element's outermost atom lies at a depth of 0.0 Å for O, 1.0 Å for Ba and 1.1 Å for Pb", "hse06_gap_eV": 0.52, "r2scan_rvv10_gap_without_spin_orbit_coupling_eV": 0.3, "spin_orbit_coupling_included": true, "bare_ionisation_energy_eV": 7.04, "bare_electron_affinity_eV": 6.53}, "film": {"formula": "LaOF", "space_group": "P4/nmm", "lattice_lengths_A": [4.059, 4.059, 5.797], "face": "(100)", "cells_in_the_ending": 1, "outer_planes_before_relaxing": "LaOF, LaOF at 2.0 Å", "on_the_relaxed_bare_face": "each element's outermost atom lies at a depth of 0.0 Å for O, 0.0 Å for F and 0.1 Å for La", "note": "The lattice lengths are the unstrained crystal's, and the bare levels the strained film's.", "hse06_gap_eV": 6.39, "r2scan_rvv10_gap_without_spin_orbit_coupling_eV": 5.02, "spin_orbit_coupling_included": true, "bare_ionisation_energy_eV": 5.86, "bare_electron_affinity_eV": -0.54}, "fit": "2 cells of LaOF(100) on 1 of BaPbO₃(001), with [001] along [100], in 51.3 Å² and 134 atoms; the film is strained by +4.8% and +4.0% in the plane and −3.5% along its normal", "values": {"valence_offset_eV": 0.31, "conduction_offset_eV": 6.19, "work_of_separation_J_per_m2": 1.5, "shortest_distance_across_A": 2.2, "interface_dipole_eV": -0.88, "alignment": "staggered (type II), with the lower conduction edge in BaPbO₃ and the higher valence edge in LaOF"}, "standard_errors": {"valence_offset_eV": 0.2, "conduction_offset_eV": 0.2, "interface_dipole_eV": 0.2}, "definitions": {"valence_offset_eV": "The film's valence edge less the substrate's.", "conduction_offset_eV": "The film's conduction edge less the substrate's.", "work_of_separation_J_per_m2": "The energy to part the interface into two relaxed slabs, with the film still strained.", "shortest_distance_across_A": "The shortest distance between an atom of the substrate and one of the film.", "interface_dipole_eV": "How far joining raises the film's levels against the substrate's, from where a common vacuum level puts them.", "standard_errors": "Rough allowances for tied endings, a field in a slab, charge in r²SCAN's bands or a semimetal's gap on the k-mesh. They aren't statistical, and leave out the method's own error."}, "search": ["the learned potential PET-MAD, with D3's dispersion, relaxed 32 placings, and has a work of separation of 1.70 J/m² for this one", "BaPbO₃ ends, before relaxing and in one cell of its face, in O₂, O at 1.1 Å, Ba₂Pb₂ at 1.5 Å, O at 1.9 Å (the cut goes through a plane of O₄, and leaves it partly filled, with O₂)", "LaOF ends, before relaxing and in one cell of its face, in LaOF, LaOF at 2.0 Å"], "other_endings": [], "bonding": "shortest distance across 2.20 Å (O–Pb, the film's atom first); contacts within 1.17 times their covalent radii and 0.7 Å of both atoms' shortest: O–Pb 3.9 per nm² at 2.20–2.22 Å, La–O 11.7 per nm² at 2.47–2.92 Å, F–Ba 2.0 per nm² at 2.54 Å", "structure": {"cell_A": [[6.028, 0.0, 0.0], [0.0, 8.507, 0.0], [0.0, 0.0, 53.76]], "symbols": "O O O Ba Pb Pb Ba O O O O O O Ba Pb Pb Ba O O O O O O Ba Pb Pb Ba O O O O O O Ba Pb Pb Ba O O O O O O Ba Pb Pb Ba O O O O O O Ba Pb Pb Ba O O O O O O Ba Pb Pb Ba O O O O O O Ba Pb Pb Ba O O O La O F La O F La O F La O F La O F La O F La O F La O F La O F La O F La O F La O F La O F La O F La O F La O F La O F La O F", "substrate_atoms": 80, "positions_from_the_learned_potential_A": [[4.83, 4.19, 6.75], [4.83, 0.06, 6.74], [2.59, 6.37, 7.42], [6.02, 2.12, 7.78], [3.12, 8.46, 7.86], [3.12, 4.3, 7.86], [5.96, 6.38, 7.75], [2.73, 2.12, 8.01], [1.39, 8.32, 9.14], [1.39, 4.44, 9.15], [4.35, 4.57, 9.61], [4.35, 8.19, 9.61], [5.97, 2.12, 10.45], [2.93, 6.38, 10.92], [6.02, 4.25, 10.89], [6.02, 0.0, 10.89], [3.01, 2.12, 10.88], [0.15, 6.38, 11.26], [4.52, 3.94, 12.43], [4.52, 0.31, 12.43], [1.51, 0.31, 12.43], [1.51, 3.94, 12.43], [3.01, 6.38, 13.55], [0.0, 2.13, 13.93], [3.01, 0.0, 13.95], [3.01, 4.25, 13.95], [0.0, 6.38, 13.98], [3.01, 2.13, 14.36], [1.51, 8.2, 15.48], [1.51, 4.56, 15.48], [4.52, 4.56, 15.48], [4.52, 8.2, 15.48], [0.0, 2.13, 16.6], [3.01, 6.38, 16.98], [0.0, 4.25, 17.01], [0.0, 0.0, 17.01], [3.01, 2.13, 17.04], [0.0, 6.38, 17.41], [4.52, 3.94, 18.54], [4.52, 0.31, 18.54], [1.51, 0.31, 18.54], [1.51, 3.94, 18.54], [3.01, 6.38, 19.66], [0.0, 2.13, 20.04], [3.01, 0.0, 20.06], [3.01, 4.25, 20.06], [0.0, 6.38, 20.09], [3.01, 2.13, 20.47], [1.51, 8.2, 21.59], [1.51, 4.56, 21.59], [4.52, 4.56, 21.59], [4.52, 8.2, 21.59], [0.0, 2.13, 22.71], [3.01, 6.38, 23.09], [0.0, 4.25, 23.12], [0.0, 0.0, 23.12], [3.01, 2.13, 23.15], [0.0, 6.38, 23.52], [4.52, 3.94, 24.65], [4.52, 0.31, 24.65], [1.51, 0.31, 24.65], [1.51, 3.94, 24.65], [2.89, 6.37, 25.89], [6.01, 2.13, 26.14], [3.01, 0.02, 26.14], [3.01, 4.23, 26.16], [0.01, 6.36, 26.18], [3.13, 2.12, 26.58], [1.47, 8.43, 27.67], [1.48, 4.29, 27.75], [4.49, 4.6, 27.76], [4.49, 8.15, 27.71], [5.58, 2.13, 29.1], [2.96, 6.4, 29.12], [5.99, 4.24, 29.27], [5.99, 0.0, 29.17], [2.9, 2.14, 29.21], [0.2, 6.38, 29.44], [1.44, 0.47, 30.7], [1.4, 3.76, 30.89], [5.14, 2.08, 46.95], [4.05, 8.44, 47.02], [0.79, 8.44, 47.01], [2.54, 8.45, 45.24], [3.77, 2.07, 45.15], [0.75, 2.07, 45.12], [5.05, 2.07, 43.12], [3.82, 8.45, 43.16], [0.77, 8.44, 43.17], [2.47, 8.44, 41.21], [3.7, 2.08, 41.21], [0.74, 2.07, 41.21], [5.04, 2.09, 39.25], [3.8, 8.46, 39.25], [0.74, 8.45, 39.25], [2.47, 8.44, 37.29], [3.7, 2.08, 37.29], [0.74, 2.07, 37.3], [5.04, 2.08, 35.36], [3.6, 8.5, 35.21], [0.36, 8.46, 35.87], [2.92, 8.42, 32.97], [3.98, 2.06, 33.09], [1.0, 2.68, 33.69], [5.88, 2.01, 31.73], [4.57, 8.4, 30.96], [0.4, 8.49, 33.2], [5.14, 6.33, 46.95], [4.05, 4.19, 47.02], [0.79, 4.18, 47.01], [2.54, 4.2, 45.24], [3.77, 6.32, 45.15], [0.75, 6.32, 45.12], [5.05, 6.33, 43.12], [3.82, 4.2, 43.16], [0.77, 4.19, 43.17], [2.47, 4.19, 41.21], [3.7, 6.33, 41.21], [0.74, 6.32, 41.21], [5.04, 6.35, 39.25], [3.8, 4.2, 39.25], [0.74, 4.2, 39.25], [2.47, 4.19, 37.29], [3.7, 6.33, 37.29], [0.74, 6.32, 37.3], [5.11, 6.31, 35.43], [3.64, 4.16, 35.21], [0.25, 4.18, 35.99], [2.88, 4.28, 32.94], [4.16, 6.37, 33.32], [1.01, 5.76, 33.83], [5.86, 6.45, 31.82], [4.63, 4.34, 31.07], [2.24, 6.41, 31.6]], "relaxed_positions_A": [[4.83, 4.19, 6.75], [4.83, 0.06, 6.74], [2.59, 6.37, 7.42], [6.02, 2.12, 7.78], [3.12, 8.46, 7.86], [3.12, 4.3, 7.86], [5.96, 6.38, 7.75], [2.73, 2.12, 8.01], [1.39, 8.32, 9.14], [1.39, 4.44, 9.15], [4.35, 4.57, 9.61], [4.35, 8.19, 9.61], [5.97, 2.12, 10.45], [2.93, 6.38, 10.92], [6.02, 4.25, 10.89], [6.02, 0.0, 10.89], [3.01, 2.12, 10.88], [0.15, 6.38, 11.26], [4.52, 3.94, 12.43], [4.52, 0.31, 12.43], [1.51, 0.31, 12.43], [1.51, 3.94, 12.43], [3.01, 6.38, 13.55], [0.0, 2.13, 13.93], [3.01, 0.0, 13.95], [3.01, 4.25, 13.95], [0.0, 6.38, 13.98], [3.01, 2.13, 14.36], [1.51, 8.2, 15.48], [1.51, 4.56, 15.48], [4.52, 4.56, 15.48], [4.52, 8.2, 15.48], [0.0, 2.13, 16.6], [3.01, 6.38, 16.98], [0.0, 4.25, 17.01], [0.0, 0.0, 17.01], [3.01, 2.13, 17.04], [0.0, 6.38, 17.41], [4.52, 3.94, 18.54], [4.52, 0.31, 18.54], [1.51, 0.31, 18.54], [1.51, 3.94, 18.54], [3.01, 6.38, 19.66], [0.0, 2.13, 20.04], [3.01, 0.0, 20.06], [3.01, 4.25, 20.06], [0.0, 6.38, 20.09], [3.01, 2.13, 20.47], [1.51, 8.2, 21.59], [1.51, 4.56, 21.59], [4.52, 4.56, 21.59], [4.52, 8.2, 21.59], [0.0, 2.13, 22.71], [3.01, 6.38, 23.09], [0.0, 4.25, 23.12], [0.0, 0.0, 23.12], [3.01, 2.13, 23.15], [0.0, 6.38, 23.52], [4.52, 3.94, 24.65], [4.52, 0.31, 24.65], [1.51, 0.31, 24.65], [1.51, 3.94, 24.65], [2.89, 6.37, 25.83], [6.01, 2.13, 26.18], [3.01, 0.01, 26.15], [3.01, 4.24, 26.18], [0.02, 6.35, 26.22], [3.13, 2.12, 26.55], [1.45, 8.41, 27.62], [1.48, 4.3, 27.72], [4.48, 4.61, 27.72], [4.48, 8.13, 27.68], [5.59, 2.13, 29.01], [2.96, 6.41, 29.18], [5.97, 4.23, 29.26], [5.98, 0.01, 29.16], [2.9, 2.16, 29.24], [0.18, 6.37, 29.36], [1.43, 0.46, 30.62], [1.37, 3.78, 30.84], [5.11, 2.07, 46.99], [4.02, 8.44, 47.06], [0.76, 8.43, 47.05], [2.51, 8.45, 45.29], [3.74, 2.07, 45.19], [0.72, 2.06, 45.16], [5.02, 2.07, 43.16], [3.79, 8.45, 43.2], [0.74, 8.44, 43.21], [2.44, 8.44, 41.25], [3.67, 2.07, 41.25], [0.71, 2.07, 41.25], [5.01, 2.09, 39.29], [3.77, 8.45, 39.29], [0.71, 8.44, 39.29], [2.44, 8.44, 37.33], [3.67, 2.07, 37.34], [0.71, 2.07, 37.34], [5.05, 2.08, 35.44], [3.64, 8.49, 35.23], [0.42, 8.45, 35.79], [2.92, 8.42, 33.07], [4.01, 2.06, 33.08], [1.07, 2.59, 33.65], [5.87, 2.01, 31.72], [4.57, 8.4, 30.87], [0.41, 8.47, 33.13], [5.11, 6.33, 46.99], [4.02, 4.19, 47.06], [0.76, 4.18, 47.05], [2.51, 4.19, 45.29], [3.74, 6.32, 45.19], [0.72, 6.32, 45.16], [5.02, 6.32, 43.16], [3.79, 4.19, 43.2], [0.74, 4.19, 43.21], [2.44, 4.18, 41.25], [3.67, 6.32, 41.25], [0.71, 6.32, 41.25], [5.01, 6.34, 39.29], [3.77, 4.2, 39.29], [0.71, 4.19, 39.29], [2.44, 4.18, 37.33], [3.67, 6.32, 37.34], [0.71, 6.32, 37.34], [5.11, 6.3, 35.49], [3.67, 4.16, 35.21], [0.32, 4.17, 35.92], [2.89, 4.28, 33.02], [4.18, 6.36, 33.31], [1.0, 5.75, 33.81], [5.87, 6.45, 31.81], [4.58, 4.33, 30.96], [2.24, 6.42, 31.62]], "largest_force_eV_per_A": 0.062}, "notes_on_the_results": {"warnings": ["BaPbO₃'s bare levels, and so the dipole, are those of its partly filled plane, and may be far from a real surface's. So may the line-up, where the crystals hardly bond.", "The slab of LaOF carries a field, by which its levels are put 0.13 eV higher at the interface than in its middle. The values are less sure for that.", "In the slab of LaOF, the elements' potentials have shifted from the bulk's by amounts that differ by 0.43 eV, and their mean places its edges.", "In r²SCAN's narrower gaps the two crystals' bands overlap, so charge that passes between them may make the offsets too small.", "The joined cell has rearranged, moving an atom of F in LaOF by 2.7 Å, and another search could end elsewhere."]}, "run_times": ["structure search with the learned potential PET-MAD and D3 (134 atoms): 303 s on 16 vCPUs (Intel Xeon).", "r²SCAN+rVV10 potentials and edges of a bulk crystal in our DFT code, 2 runs (6 to 10 atoms): 4 to 17 s each on 16 vCPUs (AMD EPYC).", "HSE06 band edges of a bulk crystal in our DFT code, 2 runs (6 to 10 atoms): 8 to 14 s each on 16 vCPUs (AMD EPYC, Intel Xeon).", "r²SCAN+rVV10 relaxation of a slab in our DFT code, 3 runs (54 to 134 atoms): 63 to 344 s each on 16 vCPUs (Intel Xeon).", "r²SCAN+rVV10 single point of a slab in our DFT code, 3 runs (54 to 134 atoms): 32 to 268 s each on 16 vCPUs (Intel Xeon)."]}